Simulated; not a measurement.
{"material": "P6₃/mmc Tl(10-10) on P6₃mc InN(10-10)", "family": "metals on semiconductors and insulators", "design": {"substrate": "InN", "film": "Tl", "fit": 1}, "method": "One abrupt interface between two stoichiometric slabs in vacuum, at 0 K, with the film strained to the substrate. Indices are on the axes of each space group's standard setting. Each crystal was relaxed beforehand in r²SCAN+rVV10 in VASP. The learned potential PET-MAD ranked its faces and endings, and with D3 chose the arrangement, and but for magnetic metals and some other magnets set the film's thinning and inner displacements and each slab's far face, which DFT holds as they are. r²SCAN+rVV10 in our DFT code (PAW, 480 eV, dipole correction) relaxed up to 6 Å on each side of the interface, and the same atoms of each slab alone, for up to three pairs of endings. The values are those of the pair with the highest work of separation less the cost of its two cuts, which is the potential's less what the bare slabs gain in DFT. Band edges are those of the unstrained bulk crystals in HSE06, plus any spin–orbit shift from r²SCAN in VASP, lined up by the atoms' potentials in each slab's middle, and followed to the interface along any field there.", "check_against_measurements": {"summary": "The barriers were compared with published measurements on 249 pairs, whatever face was measured and with a pair's two barriers related by its measured gap, and were 0.45 eV off for electrons and 0.53 for holes (root mean square), with the largest misses on wide gaps. Their differences between two substrates under one metal beat predicting none, though for electrons only narrowly without the gaps of over 5 eV, but those between two metals on one substrate didn't: they were 0.44 eV off against 0.38, though 70% of those measured at 0.2 eV or more had the right sign. The works were compared with those of 62 pairs, mostly from liquid drops on ceramics or glass and then raised by 28% (the median by which the solid metals' calculated surface energies exceed their liquids' measured surface tensions), and were 0.76 J/m² too high on average, most of all on nitrides, SiC and diamond, and their differences were worse than predicting none (1.04 against 0.54 J/m²). The dipole is unchecked. Where two metals' barriers were calculated to differ by 0.65 eV or more, the measured difference was typically a third of that, so a ranking of metals is the calculation's, and may not hold in real contacts. The 25 electron barriers that were calculated at 0.6 eV or less, with 1.5 eV or more for holes, were 0.5 eV too low on average. About a fifth of the library was added after this comparison: most of its magnets, ordered alloys and semimetals, every crystal of over 24 atoms, and those with Pr, Nd or a noble gas. Eleven electron barriers with those metals, seven of them Cr's, were then 0.77 eV off, or 0.43 without Cr on BN, which was 2.2 eV too low. Three more were stopped unfinished.", "properties": {"electron barrier": {"bar": "missed, with an error in a change of substrate of 0.63 eV, against a bar of 0.40 and 1.31 for predicting no change", "least_change_taken_as_resolved": "0.65 eV"}, "hole barrier": {"bar": "missed, with an error in a change of substrate of 0.80 eV, against a bar of 0.40 and 1.71 for predicting no change", "least_change_taken_as_resolved": "0.8 eV"}}, "failed": {"a barrier's change between two metals on one substrate": "an error of 0.44 eV, against a bar of 0.40 and 0.38 for predicting no change", "work of separation": "an error in a change of 1.04 J/m², against a bar of 0.45 and 0.54 for predicting no change"}}, "known_limit": "Against measurements of liquid metals on crystals with a gap, this method's works of separation did worse than predicting no change. They are those of ideal, clean faces, and can be many times the measured ones, above all on diamond, SiC and nitrides.", "warnings": ["Nothing tests how far the two crystals would react in time, or whether this interface could be grown. Other faces, endings or oxygen contents can give very different values."], "caution": "Some of these results are doubtful; see the notes after them.", "substrate": {"formula": "InN", "space_group": "P6_3mc", "lattice_lengths_A": [3.54, 3.54, 5.723], "face": "(10-10)", "cells_in_the_ending": 1, "outer_planes_before_relaxing": "InN, InN at 1.0 Å", "on_the_relaxed_bare_face": "each element's outermost atom lies at a depth of 0.0 Å for N and 0.3 Å for In", "hse06_gap_eV": 0.68, "r2scan_rvv10_gap_without_spin_orbit_coupling_eV": 0.04, "spin_orbit_coupling_included": true, "bare_ionisation_energy_eV": 5.89, "bare_electron_affinity_eV": 5.21}, "film": {"formula": "Tl", "space_group": "P6_3/mmc", "lattice_lengths_A": [3.499, 3.499, 5.533], "face": "(10-10)", "cells_in_the_ending": 1, "outer_planes_before_relaxing": "Tl, Tl at 1.0 Å", "note": "The lattice lengths are the unstrained crystal's, and the bare levels the strained film's.", "bare_work_function_eV": 3.63}, "fit": "1 cell of Tl(10-10) on 1 of InN(10-10), with [1-210] along [1-210], in 20.3 Å² and 40 atoms; the film is strained by +3.4% and +1.2% in the plane and −3.2% along its normal", "values": {"electron_barrier_eV": -0.5, "hole_barrier_eV": 1.18, "work_of_separation_J_per_m2": 1.27, "shortest_distance_across_A": 2.34, "interface_dipole_eV": -1.08}, "standard_errors": {"electron_barrier_eV": 0.5, "hole_barrier_eV": 0.5, "interface_dipole_eV": 0.5}, "definitions": {"electron_barrier_eV": "The substrate's conduction edge less the Fermi level.", "hole_barrier_eV": "The Fermi level less the substrate's valence edge.", "work_of_separation_J_per_m2": "The energy to part the interface into two relaxed slabs, with the film still strained.", "shortest_distance_across_A": "The shortest distance between an atom of the substrate and one of the film.", "interface_dipole_eV": "How far joining raises the film's levels against the substrate's, from where a common vacuum level puts them.", "standard_errors": "Rough allowances for tied endings, a field in a slab, charge in r²SCAN's bands or a semimetal's gap on the k-mesh. They aren't statistical, and leave out the method's own error."}, "search": ["the learned potential PET-MAD, with D3's dispersion, relaxed 32 placings, and has a work of separation of 1.30 J/m² for this one", "InN ends, before relaxing and in one cell of its face, in InN, InN at 1.0 Å", "Tl ends, before relaxing and in one cell of its face, in Tl, Tl at 1.0 Å"], "other_endings": [], "bonding": "shortest distance across 2.34 Å (Tl–N, the film's atom first); contacts within 1.17 times their covalent radii and 0.7 Å of both atoms' shortest: Tl–N 4.9 per nm² at 2.34 Å, Tl–In 9.9 per nm² at 3.28–3.29 Å", "structure": {"cell_A": [[3.54, 0.0, 0.0], [0.0, 5.723, 0.0], [0.0, 0.0, 48.0]], "symbols": "In N In N In N In N In N In N In N In N In N In N In N In N In N In N In N In N Tl Tl Tl Tl Tl Tl Tl Tl", "substrate_atoms": 32, "positions_from_the_learned_potential_A": [[1.77, 5.55, 7.27], [1.77, 3.54, 6.98], [3.54, 2.88, 7.91], [3.54, 0.72, 8.0], [3.54, 5.71, 10.1], [3.54, 3.56, 10.03], [1.77, 2.89, 11.05], [1.77, 0.71, 11.06], [1.77, 0.01, 13.1], [1.77, 3.57, 13.1], [0.0, 2.87, 14.13], [0.0, 0.7, 14.13], [3.54, 0.01, 16.17], [3.54, 3.57, 16.17], [1.77, 2.87, 17.19], [1.77, 0.7, 17.19], [1.77, 0.01, 19.24], [1.77, 3.57, 19.24], [0.0, 2.87, 20.26], [0.0, 0.7, 20.26], [3.54, 0.01, 22.3], [3.54, 3.57, 22.3], [1.77, 2.87, 23.32], [1.77, 0.7, 23.32], [1.77, 0.01, 25.35], [1.77, 3.56, 25.38], [0.0, 2.86, 26.38], [0.0, 0.7, 26.37], [0.0, 0.01, 28.4], [0.0, 3.57, 28.45], [1.77, 2.85, 29.46], [1.77, 0.71, 29.4], [1.78, 3.03, 41.02], [3.54, 0.17, 40.32], [0.01, 3.02, 38.11], [1.78, 0.16, 37.37], [1.79, 2.96, 35.24], [0.02, 0.06, 34.45], [0.0, 2.75, 32.31], [1.77, 5.55, 31.57]], "relaxed_positions_A": [[1.77, 5.55, 7.27], [1.77, 3.54, 6.98], [3.54, 2.88, 7.91], [3.54, 0.72, 8.0], [3.54, 5.71, 10.1], [3.54, 3.56, 10.03], [1.77, 2.89, 11.05], [1.77, 0.71, 11.06], [1.77, 0.01, 13.1], [1.77, 3.57, 13.1], [0.0, 2.87, 14.13], [0.0, 0.7, 14.13], [3.54, 0.01, 16.17], [3.54, 3.57, 16.17], [1.77, 2.87, 17.19], [1.77, 0.7, 17.19], [1.77, 0.01, 19.24], [1.77, 3.57, 19.24], [0.0, 2.87, 20.26], [0.0, 0.7, 20.26], [3.54, 0.01, 22.3], [3.54, 3.57, 22.3], [1.77, 2.87, 23.32], [1.77, 0.7, 23.32], [1.77, 0.02, 25.36], [1.77, 3.57, 25.37], [0.0, 2.88, 26.39], [0.0, 0.72, 26.37], [0.0, 0.05, 28.41], [0.0, 3.6, 28.45], [1.77, 2.91, 29.49], [1.77, 0.76, 29.38], [1.78, 2.81, 41.0], [3.54, -0.05, 40.3], [0.01, 2.8, 38.09], [1.78, -0.06, 37.35], [1.78, 2.74, 35.09], [0.01, -0.12, 34.42], [0.01, 2.87, 32.26], [1.78, 5.71, 31.59]], "largest_force_eV_per_A": 0.027}, "notes_on_the_results": {"warnings": ["r²SCAN all but closes InN's gap, so its edges are less sure.", "The Fermi level has reached r²SCAN's own conduction band, whose carriers hold it back, so the barriers are less sure. The edges are read just behind the relaxed atoms.", "A negative barrier's size isn't reliable, since the edges were corrected after the charge had settled, and the k-mesh misses the band's extremum. It means that there is little or no barrier, and that the other is about the gap."]}, "run_times": ["structure search with the learned potential PET-MAD and D3 (40 atoms): 85 s on 16 vCPUs (Intel Xeon).", "r²SCAN+rVV10 potentials and edges of a bulk crystal in our DFT code (4 atoms): 4 s on 16 vCPUs (AMD EPYC).", "HSE06 band edges of a bulk crystal in our DFT code (4 atoms): 6 s on 16 vCPUs (AMD EPYC).", "r²SCAN+rVV10 relaxation of a slab in our DFT code, 3 runs (8 to 40 atoms): 17 to 100 s each on 16 vCPUs (AMD EPYC, Intel Xeon).", "r²SCAN+rVV10 single point of a slab in our DFT code, 3 runs (8 to 40 atoms): 5 to 84 s each on 16 vCPUs (AMD EPYC, Intel Xeon)."]}